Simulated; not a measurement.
{"formula": "In2SnO5", "space_group": "Cmcm", "property": "elastic stiffness", "method": {"name": "r²SCAN, from the stresses under strains of about 1% with the atoms relaxed, at 0 K", "program": "dft", "known_error": "In our tests of r²SCAN on semiconductors and insulators without moments, the bulk modulus was typically 6% from the measured one (167 crystals), and the shear modulus 4%, mostly too high (57)."}, "notes": ["The constants are the independent ones, in Voigt's notation, with x along a and y in the plane of a and b.", "The first three moduli are a polycrystal's, as Hill's means of Reuss's and Voigt's bounds, and they give the sound speeds and the Debye temperature. The hydrostatic bulk modulus is a single crystal's, in the limit of zero pressure. The minimum conductivity is Cahill's estimate of what vibrations alone would carry in the same solid fully disordered, at high temperature, and isn't the crystal's.", "An elastically stable crystal can still have unstable vibrations.", "The values leave out spin–orbit coupling.", "The remaining notes are on the crystal's structure and ground state.", "The gap of an oxide of Zn, Cd, In or tetravalent Sn in r²SCAN is often half the real one."], "values": {"bulk_modulus_GPa": 161, "shear_modulus_GPa": 54.4, "young_modulus_GPa": 147, "poisson_ratio": 0.35, "elastically_stable": true, "elastic_constants_GPa": {"C11": 231, "C12": 123, "C13": 120, "C22": 267, "C23": 98.9, "C33": 267, "C44": 61.4, "C55": 72.1, "C66": 23.9}, "density_g_per_cm3": 6.29, "hydrostatic_bulk_modulus_GPa": 161, "bulk_modulus_bounds_GPa": [161, 161], "shear_modulus_bounds_GPa": [49.2, 59.6], "universal_anisotropy_index": 1.1, "bulk_over_shear_modulus": 2.95, "young_moduli_along_x_y_z_GPa": [150, 195, 198], "linear_compressibilities_along_x_y_z_per_TPa": [2.23, 1.98, 2.01], "longitudinal_sound_speed_km_per_s": 6.09, "transverse_sound_speed_km_per_s": 2.94, "mean_sound_speed_km_per_s": 3.31, "debye_temperature_K": 407, "minimum_lattice_thermal_conductivity_W_per_m_K": 1.1}, "structure": {"cell": {"a": 4.019, "b": 10.726, "c": 10.5}, "sites": [["Sn", "4c", 0, 0.182, 0.25], ["In", "8f", 0, 0.1379, 0.5668], ["O", "4c", 0, 0.7451, 0.25], ["O", "8f", 0, 0.0503, 0.1158], ["O", "8f", 0, 0.2995, 0.0866]], "relaxed_in": "r²SCAN", "starting_structure": "a guess, made by putting other elements into a known structure and scaling its cell"}, "ground_state": {"method": "r²SCAN", "program": "dft", "energy_above_hull_meV_per_atom": 58, "magnetic_order": "none"}, "run_times": {"this_property": ["r²SCAN relaxation in a fixed cell for the elastic constants, 7 runs (16 atoms, 80 k-points): from 10 s (2 steps) to 15 s (5 steps) on 16 vCPUs (AMD EPYC), summing to 92 s."]}}